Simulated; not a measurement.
{"material": "Cmcm BaZnOS(010) on Pnma InSbS₃(001)", "family": "junctions of semiconductors and insulators", "design": {"substrate": "InSbS3", "film": "BaZnOS", "fit": 1}, "method": "One abrupt interface between two stoichiometric slabs in vacuum, at 0 K, with the film strained to the substrate. Indices are on the axes of each space group's standard setting. Each crystal was relaxed beforehand in r²SCAN+rVV10 in VASP. The learned potential PET-MAD ranked its faces and endings, and with D3 chose the arrangement, and but for magnetic metals and some other magnets set the film's thinning and inner displacements and each slab's far face, which DFT holds as they are. r²SCAN+rVV10 in our DFT code (PAW, 480 eV, dipole correction) relaxed up to 6 Å on each side of the interface, and the same atoms of each slab alone, for up to three pairs of endings. The values are those of the pair with the highest work of separation less the cost of its two cuts, which is the potential's less what the bare slabs gain in DFT. Band edges are those of the unstrained bulk crystals in HSE06, plus any spin–orbit shift from r²SCAN in VASP, lined up by the atoms' potentials in each slab's middle, and followed to the interface along any field there.", "check_against_measurements": {"summary": "The valence offsets were compared with published measurements on 103 pairs, whatever face was measured, and the conduction offsets on 40, many of them derived from measured gaps. They were 0.91 and 0.93 eV off (root mean square). Half of the valence offsets were within 0.38 eV, but 19 missed by over 1 eV, and the worst by 3.9 eV. Sorted afterwards, those with a face that is said to be made neutral by a partly filled plane, or with a warning of a field, did no better than predicting no change, and those with a gap of over 6 eV were about 1.2 eV off. The work and the dipole are unchecked. About a fifth of the library was added after this comparison: most of its magnets, ordered alloys and semimetals, every crystal of over 24 atoms, and those with Pr, Nd or a noble gas.", "properties": {"valence offset": {"bar": "missed, with a mean error in a change of 0.92 eV, against a bar of 0.35 and 1.76 for predicting no change", "least_change_taken_as_resolved": "0.95 eV"}, "conduction offset": {"bar": "missed, with a mean error in a change of 0.70 eV, against a bar of 0.35 and 1.42 for predicting no change", "least_change_taken_as_resolved": "0.95 eV"}}}, "known_limit": "Our DFT code often warns that a k-mesh, which is shifted off Γ, lacks the crystal's symmetry. For 107 bulk crystals with that warning, the HSE06 gaps were within 0.1 eV of VASP's. Its effect on the slabs is untested.", "warnings": ["Nothing tests how far the two crystals would react in time, or whether this interface could be grown. Other faces, endings or oxygen contents can give very different values."], "substrate": {"formula": "InSbS3", "space_group": "Pnma", "lattice_lengths_A": [9.315, 3.827, 13.332], "face": "(001)", "cells_in_the_ending": 1, "outer_planes_before_relaxing": "S, Sb at 0.8 Å, S at 1.2 Å, In at 2.2 Å", "on_the_relaxed_bare_face": "each element's outermost atom lies at a depth of 0.0 Å for S, 0.9 Å for Sb and 2.0 Å for In", "hse06_gap_eV": 2.15, "r2scan_rvv10_gap_without_spin_orbit_coupling_eV": 1.7, "spin_orbit_coupling_included": true, "bare_ionisation_energy_eV": 6.54, "bare_electron_affinity_eV": 4.39}, "film": {"formula": "BaZnOS", "space_group": "Cmcm", "lattice_lengths_A": [3.932, 12.838, 6.094], "face": "(010)", "cells_in_the_ending": 1, "outer_planes_before_relaxing": "S, BaZn at 1.2 Å, O₂ at 2.5 Å", "on_the_relaxed_bare_face": "each element's outermost atom lies at a depth of 0.0 Å for S, 1.2 Å for Ba, 1.2 Å for Zn and 2.5 Å for O", "note": "The lattice lengths are the unstrained crystal's, and the bare levels the strained film's.", "hse06_gap_eV": 3.38, "r2scan_rvv10_gap_without_spin_orbit_coupling_eV": 2.62, "spin_orbit_coupling_included": true, "bare_ionisation_energy_eV": 6.3, "bare_electron_affinity_eV": 2.92}, "fit": "3 cells of BaZnOS(010) on 2 of InSbS₃(001), with [100] along [010], in 71.3 Å² and 132 atoms; the film is strained by +1.9% and −2.7% in the plane and +1.1% along its normal", "values": {"valence_offset_eV": 0.03, "conduction_offset_eV": 1.25, "work_of_separation_J_per_m2": 0.33, "shortest_distance_across_A": 2.85, "interface_dipole_eV": -0.21, "alignment": "between types I and II, as the two valence edges are nearly level"}, "standard_errors": {}, "definitions": {"valence_offset_eV": "The film's valence edge less the substrate's.", "conduction_offset_eV": "The film's conduction edge less the substrate's.", "work_of_separation_J_per_m2": "The energy to part the interface into two relaxed slabs, with the film still strained.", "shortest_distance_across_A": "The shortest distance between an atom of the substrate and one of the film.", "interface_dipole_eV": "How far joining raises the film's levels against the substrate's, from where a common vacuum level puts them."}, "search": ["the learned potential PET-MAD, with D3's dispersion, relaxed 32 placings, and has a work of separation of 0.39 J/m² for this one", "InSbS₃ ends, before relaxing and in one cell of its face, in S, Sb at 0.8 Å, S at 1.2 Å, In at 2.2 Å", "BaZnOS ends, before relaxing and in one cell of its face, in S, BaZn at 1.2 Å, O₂ at 2.5 Å"], "other_endings": [], "bonding": "shortest distance across 2.85 Å (S–Sb, the film's atom first); contacts within 1.17 times their covalent radii and 0.7 Å of both atoms' shortest: S–Sb 1.4 per nm² at 2.85 Å, Ba–S 2.8 per nm² at 3.60 Å, Ba–Sb 1.4 per nm² at 3.99 Å", "structure": {"cell_A": [[3.827, 0.0, 0.0], [0.0, 18.63, 0.0], [0.0, 0.0, 51.84]], "symbols": "S Sb S In S S In S Sb S S Sb S In S S In S Sb S S Sb S In S S In S Sb S S Sb S In S S In S Sb S S Sb S In S S In S Sb S S Sb S In S S In S Sb S S Ba Zn O O Zn Ba S S Ba Zn O O Zn Ba S S Ba Zn O O Zn Ba S S Ba Zn O O Zn Ba S S Ba Zn O O Zn Ba S S Ba Zn O O Zn Ba S S Ba Zn O O Zn Ba S S Ba Zn O O Zn Ba S S Ba Zn O O Zn Ba S", "substrate_atoms": 60, "positions_from_the_learned_potential_A": [[2.87, 7.65, 6.61], [0.96, 9.11, 7.54], [0.96, 4.52, 7.73], [2.87, 5.96, 8.62], [2.87, 1.45, 9.17], [0.96, 7.77, 9.6], [0.96, 3.29, 9.95], [2.88, 4.71, 10.89], [2.87, 0.22, 11.36], [0.96, 1.77, 12.1], [0.96, 6.43, 13.26], [2.87, 4.9, 14.04], [2.87, 0.03, 14.45], [0.96, 7.91, 15.41], [0.96, 3.18, 15.79], [2.87, 6.14, 16.23], [2.87, 1.4, 16.61], [0.96, 9.28, 17.57], [0.96, 4.42, 17.98], [2.87, 2.89, 18.76], [2.87, 7.54, 19.92], [0.96, 9.09, 20.64], [0.96, 4.57, 21.26], [2.87, 6.02, 22.12], [2.87, 1.57, 22.68], [0.96, 7.9, 22.89], [0.96, 3.3, 23.55], [2.88, 4.81, 24.41], [2.87, 18.53, 24.51], [0.96, 1.21, 25.67], [2.87, 16.96, 6.61], [0.96, 18.43, 7.54], [0.96, 13.84, 7.73], [2.87, 15.28, 8.62], [2.87, 10.77, 9.17], [0.96, 17.09, 9.6], [0.96, 12.61, 9.95], [2.88, 14.03, 10.89], [2.87, 9.54, 11.36], [0.96, 11.09, 12.1], [0.96, 15.74, 13.26], [2.87, 14.21, 14.04], [2.87, 9.35, 14.45], [0.96, 17.23, 15.41], [0.96, 12.49, 15.79], [2.87, 15.45, 16.23], [2.87, 10.71, 16.61], [0.96, 18.6, 17.57], [0.96, 13.73, 17.98], [2.87, 12.2, 18.76], [2.87, 16.86, 19.92], [0.96, 18.41, 20.59], [0.96, 13.99, 21.03], [2.87, 15.34, 22.05], [2.87, 10.9, 22.33], [0.96, 17.17, 22.79], [0.96, 12.65, 23.21], [2.87, 14.06, 24.21], [2.87, 9.6, 24.49], [0.96, 11.17, 25.33], [2.88, 12.57, 45.23], [2.88, 9.46, 44.06], [0.96, 12.56, 44.03], [0.96, 10.97, 42.75], [0.96, 14.15, 42.74], [0.96, 9.46, 41.46], [2.88, 12.57, 41.36], [2.88, 9.46, 40.23], [0.96, 12.56, 38.77], [0.96, 9.46, 37.66], [2.88, 12.56, 37.51], [2.88, 11.01, 36.26], [2.88, 14.12, 36.25], [2.88, 9.46, 35.0], [0.96, 12.56, 34.85], [0.96, 9.46, 33.74], [2.88, 12.56, 32.2], [2.88, 9.48, 31.15], [0.96, 12.57, 30.9], [0.96, 11.05, 29.61], [0.96, 14.05, 29.59], [0.96, 9.39, 28.53], [2.88, 12.61, 28.16], [2.87, 9.13, 27.36], [2.88, 6.36, 45.23], [2.88, 3.25, 44.06], [0.96, 6.35, 44.03], [0.96, 4.76, 42.75], [0.96, 7.94, 42.74], [0.96, 3.25, 41.46], [2.88, 6.36, 41.36], [2.88, 3.25, 40.23], [0.96, 6.35, 38.77], [0.96, 3.25, 37.66], [2.88, 6.35, 37.51], [2.88, 4.8, 36.26], [2.88, 7.91, 36.25], [2.88, 3.25, 35.0], [0.96, 6.35, 34.85], [0.96, 3.25, 33.74], [2.88, 6.37, 32.38], [2.88, 3.23, 31.21], [0.96, 6.38, 31.15], [0.96, 4.85, 29.89], [0.96, 7.9, 29.89], [0.96, 3.25, 28.62], [2.88, 6.23, 28.52], [2.87, 3.31, 27.48], [2.88, 0.15, 45.23], [2.88, 15.67, 44.06], [0.96, 0.14, 44.03], [0.96, 17.18, 42.75], [0.96, 1.73, 42.74], [0.96, 15.67, 41.46], [2.88, 0.15, 41.36], [2.88, 15.67, 40.23], [0.96, 0.14, 38.77], [0.96, 15.67, 37.66], [2.88, 0.14, 37.51], [2.88, 17.22, 36.26], [2.88, 1.7, 36.25], [2.88, 15.67, 35.0], [0.96, 0.14, 34.85], [0.96, 15.67, 33.74], [2.88, 0.13, 32.35], [2.88, 15.67, 31.09], [0.96, 0.12, 31.11], [0.96, 17.22, 29.86], [0.96, 1.67, 29.88], [0.96, 15.74, 28.45], [2.87, 0.23, 28.45], [2.87, 15.85, 27.26]], "relaxed_positions_A": [[2.87, 7.65, 6.61], [0.96, 9.11, 7.54], [0.96, 4.52, 7.73], [2.87, 5.96, 8.62], [2.87, 1.45, 9.17], [0.96, 7.77, 9.6], [0.96, 3.29, 9.95], [2.88, 4.71, 10.89], [2.87, 0.22, 11.36], [0.96, 1.77, 12.1], [0.96, 6.43, 13.26], [2.87, 4.9, 14.04], [2.87, 0.03, 14.45], [0.96, 7.91, 15.41], [0.96, 3.18, 15.79], [2.87, 6.14, 16.23], [2.87, 1.4, 16.61], [0.96, 9.28, 17.57], [0.96, 4.42, 17.98], [2.87, 2.89, 18.76], [2.87, 7.54, 19.92], [0.96, 9.06, 20.72], [0.96, 4.53, 21.25], [2.87, 5.99, 22.11], [2.87, 1.54, 22.67], [0.96, 7.83, 22.91], [0.96, 3.28, 23.57], [2.87, 4.78, 24.4], [2.87, 18.54, 24.55], [0.96, 1.27, 25.65], [2.87, 16.96, 6.61], [0.96, 18.43, 7.54], [0.96, 13.84, 7.73], [2.87, 15.28, 8.62], [2.87, 10.77, 9.17], [0.96, 17.09, 9.6], [0.96, 12.61, 9.95], [2.88, 14.03, 10.89], [2.87, 9.54, 11.36], [0.96, 11.09, 12.1], [0.96, 15.74, 13.26], [2.87, 14.21, 14.04], [2.87, 9.35, 14.45], [0.96, 17.23, 15.41], [0.96, 12.49, 15.79], [2.87, 15.45, 16.23], [2.87, 10.71, 16.61], [0.96, 18.6, 17.57], [0.96, 13.73, 17.98], [2.87, 12.2, 18.76], [2.87, 16.86, 19.92], [0.96, 18.4, 20.64], [0.96, 13.97, 21.01], [2.87, 15.32, 22.03], [2.87, 10.9, 22.37], [0.96, 17.13, 22.8], [0.96, 12.64, 23.21], [2.87, 14.06, 24.19], [2.87, 9.62, 24.59], [0.96, 11.19, 25.38], [2.87, 12.58, 45.31], [2.88, 9.47, 44.14], [0.96, 12.57, 44.11], [0.96, 10.98, 42.83], [0.96, 14.16, 42.82], [0.96, 9.47, 41.54], [2.88, 12.58, 41.44], [2.87, 9.47, 40.31], [0.96, 12.57, 38.84], [0.96, 9.47, 37.74], [2.87, 12.57, 37.59], [2.88, 11.02, 36.34], [2.87, 14.13, 36.33], [2.87, 9.47, 35.08], [0.96, 12.57, 34.93], [0.96, 9.47, 33.82], [2.87, 12.57, 32.24], [2.87, 9.48, 31.23], [0.96, 12.58, 30.96], [0.96, 11.08, 29.64], [0.96, 14.07, 29.64], [0.96, 9.41, 28.59], [2.87, 12.63, 28.27], [2.87, 9.13, 27.4], [2.87, 6.37, 45.31], [2.88, 3.26, 44.14], [0.96, 6.36, 44.11], [0.96, 4.77, 42.83], [0.96, 7.95, 42.82], [0.96, 3.26, 41.54], [2.88, 6.37, 41.44], [2.87, 3.26, 40.31], [0.96, 6.36, 38.84], [0.96, 3.26, 37.74], [2.87, 6.36, 37.59], [2.88, 4.81, 36.34], [2.87, 7.92, 36.33], [2.87, 3.26, 35.08], [0.96, 6.36, 34.93], [0.96, 3.26, 33.82], [2.87, 6.38, 32.43], [2.87, 3.24, 31.29], [0.96, 6.39, 31.21], [0.96, 4.86, 29.94], [0.96, 7.92, 29.95], [0.96, 3.26, 28.67], [2.87, 6.24, 28.62], [2.87, 3.33, 27.5], [2.87, 0.16, 45.31], [2.88, 15.68, 44.14], [0.96, 0.15, 44.11], [0.96, 17.19, 42.83], [0.96, 1.74, 42.82], [0.96, 15.68, 41.54], [2.88, 0.16, 41.44], [2.87, 15.68, 40.31], [0.96, 0.15, 38.84], [0.96, 15.68, 37.74], [2.87, 0.15, 37.59], [2.88, 17.23, 36.34], [2.87, 1.71, 36.33], [2.87, 15.68, 35.08], [0.96, 0.15, 34.93], [0.96, 15.68, 33.82], [2.87, 0.14, 32.4], [2.87, 15.69, 31.16], [0.96, 0.13, 31.16], [0.96, 17.25, 29.89], [0.96, 1.68, 29.91], [0.96, 15.76, 28.49], [2.87, 0.24, 28.52], [2.87, 15.88, 27.28]], "largest_force_eV_per_A": 0.057}, "run_times": ["structure search with the learned potential PET-MAD and D3 (132 atoms): 178 s on 16 vCPUs (AMD EPYC).", "r²SCAN+rVV10 potentials and edges of a bulk crystal in our DFT code, 2 runs (8 to 20 atoms): 7 s each on 16 vCPUs (Intel Xeon).", "HSE06 band edges of a bulk crystal in our DFT code, 2 runs (8 to 20 atoms): 10 to 15 s each on 16 vCPUs (AMD EPYC).", "r²SCAN+rVV10 relaxation of a slab in our DFT code, 3 runs (60 to 132 atoms): 71 to 438 s each on 16 vCPUs (AMD EPYC, Intel Xeon).", "r²SCAN+rVV10 single point of a slab in our DFT code, 3 runs (60 to 132 atoms): 79 to 167 s each on 16 vCPUs (AMD EPYC, Intel Xeon)."]}